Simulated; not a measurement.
{"material": "amorphous Al₄₇Si₂₉Ta₁₉Ti₅ oxide", "family": "silicate, aluminate and oxynitride glasses", "design": {"Al": 47, "Mg": 0, "Sr": 0, "La": 0, "Y": 0, "Sc": 0, "Ta": 19, "Ti": 5, "nitrogen": 0}, "nominal_atomic_percent": {"Al": 16.43, "Si": 10.14, "Ta": 6.64, "Ti": 1.75, "O": 65.03}, "method": "One small cell of this glass, which a learned potential quenched from the melt. r²SCAN in the DFT code relaxed the atoms without spin, in a cell whose volume the potential had set, and HSE06 was run on the result. A gap lies between a cell's highest filled and lowest empty levels at Γ, so tail and defect states count. The formation energy is from the elements' crystals and O₂ and N₂ molecules, with no correction. The quench is many orders of magnitude faster than any real melt's, and the glass has no hydrogen or pores, so a deposited film may be denser or lighter. This composition may crystallise or unmix when it is really melted.", "check_against_measurements": "None of these values has been checked against measurements.", "atoms_in_the_cell": {"Al": 13, "O": 50, "Si": 8, "Ta": 5, "Ti": 1}, "shows_crystalline_order": false, "formation_energy_ev_per_atom": -3.011, "r2scan_gap_ev": 3.664, "hse06_gap_ev": 4.972, "relaxation": {"converged": true, "steps": 8, "energy_change_ev": -0.157, "largest_force_left_ev_per_angstrom": 0.037}, "structure_from_the_learned_potential": {"cubic_cell_side_angstrom": 10.231, "positions_angstrom": {"Al": [[7.978, 2.0, 3.77], [2.086, 8.05, 2.561], [6.996, 4.553, 3.01], [3.467, 4.045, 5.386], [3.712, 1.032, 5.971], [4.553, 8.427, 1.427], [7.806, 5.418, 10.193], [6.928, 7.207, 2.346], [3.621, 0.669, 3.127], [6.757, 3.304, 9.144], [4.912, 5.206, 0.788], [9.975, 3.434, 8.755], [1.214, 1.645, 0.636]], "O": [[0.778, 6.844, 6.547], [4.696, 9.065, 10.046], [4.302, 10.127, 7.221], [0.165, 9.532, 4.953], [8.223, 9.426, 9.663], [7.3, 3.502, 4.529], [4.525, 2.651, 5.737], [1.202, 5.88, 9.818], [7.736, 5.568, 1.712], [1.108, 9.706, 7.628], [2.385, 1.668, 6.98], [1.007, 4.93, 2.064], [6.113, 4.905, 9.731], [0.43, 5.002, 4.766], [2.047, 1.355, 2.187], [4.465, 7.339, 6.644], [2.779, 7.73, 8.638], [6.534, 8.453, 5.188], [5.466, 4.083, 2.083], [0.543, 8.362, 10.068], [6.356, 8.092, 8.153], [5.366, 6.821, 1.368], [9.924, 0.832, 1.17], [0.922, 3.349, 0.034], [6.003, 2.274, 0.051], [0.011, 1.794, 8.27], [2.041, 6.747, 3.654], [6.953, 5.455, 6.654], [3.405, 9.214, 2.578], [9.707, 1.844, 3.863], [4.91, 5.054, 5.28], [10.165, 4.498, 7.423], [8.432, 3.88, 9.515], [2.406, 4.748, 6.539], [2.058, 0.888, 9.586], [2.722, 7.484, 1.008], [5.938, 8.793, 2.708], [2.712, 4.097, 3.841], [7.404, 2.663, 2.246], [6.657, 2.821, 7.499], [7.314, 0.473, 4.109], [8.722, 8.443, 7.29], [6.687, 6.195, 3.835], [0.679, 9.112, 2.498], [4.878, 1.484, 2.284], [8.335, 6.84, 9.413], [8.37, 8.201, 1.946], [4.732, 0.156, 4.572], [2.42, 0.808, 4.54], [3.291, 4.645, 0.553]], "Si": [[6.124, 9.641, 4.139], [1.562, 5.191, 3.584], [1.697, 4.706, 0.608], [7.867, 8.168, 8.668], [5.876, 2.499, 1.616], [1.829, 7.382, 9.871], [0.882, 5.188, 6.352], [1.445, 1.042, 8.095]], "Ta": [[0.167, 8.586, 6.538], [9.466, 9.238, 0.878], [4.475, 8.611, 8.216], [0.784, 0.596, 3.552], [5.947, 6.684, 5.704]], "Ti": [[6.208, 3.717, 6.053]]}}, "structure_relaxed_by_dft": {"cubic_cell_side_angstrom": 10.231, "positions_angstrom": {"Al": [[8.003, 1.999, 3.784], [2.128, 8.025, 2.562], [7.003, 4.552, 3.014], [3.456, 4.044, 5.421], [3.705, 1.036, 5.973], [4.598, 8.438, 1.407], [7.798, 5.435, 10.199], [6.941, 7.198, 2.361], [3.622, 0.652, 3.113], [6.745, 3.309, 9.175], [4.905, 5.194, 0.821], [9.975, 3.477, 8.741], [1.24, 1.618, 0.633]], "O": [[0.791, 6.903, 6.511], [4.709, 9.054, 10.015], [4.238, 10.112, 7.239], [0.079, 9.529, 4.885], [8.231, 9.445, 9.662], [7.321, 3.503, 4.55], [4.53, 2.653, 5.739], [1.186, 5.851, 9.832], [7.756, 5.574, 1.723], [1.09, 9.748, 7.54], [2.373, 1.709, 6.952], [1.013, 4.908, 2.084], [6.112, 4.906, 9.756], [0.426, 5.016, 4.774], [2.076, 1.356, 2.174], [4.447, 7.307, 6.661], [2.746, 7.727, 8.632], [6.523, 8.451, 5.199], [5.481, 4.067, 2.096], [0.531, 8.332, 10.054], [6.343, 8.104, 8.123], [5.383, 6.818, 1.373], [9.961, 0.797, 1.276], [0.94, 3.331, 0.026], [6.02, 2.247, 0.069], [10.229, 1.844, 8.235], [2.081, 6.722, 3.654], [6.978, 5.471, 6.65], [3.441, 9.197, 2.552], [9.743, 1.842, 3.866], [4.919, 5.046, 5.333], [10.144, 4.575, 7.433], [8.431, 3.891, 9.531], [2.393, 4.771, 6.555], [2.016, 0.858, 9.544], [2.715, 7.449, 1.0], [5.977, 8.806, 2.707], [2.717, 4.087, 3.868], [7.426, 2.675, 2.264], [6.645, 2.874, 7.513], [7.322, 0.48, 4.118], [8.705, 8.473, 7.286], [6.651, 6.181, 3.832], [0.711, 9.066, 2.458], [4.916, 1.468, 2.32], [8.297, 6.873, 9.426], [8.394, 8.2, 1.949], [4.731, 0.152, 4.576], [2.384, 0.749, 4.5], [3.289, 4.631, 0.577]], "Si": [[6.135, 9.638, 4.154], [1.572, 5.18, 3.602], [1.695, 4.689, 0.627], [7.844, 8.2, 8.66], [5.897, 2.488, 1.635], [1.824, 7.35, 9.876], [0.878, 5.235, 6.353], [1.419, 1.082, 8.056]], "Ta": [[0.129, 8.62, 6.49], [9.467, 9.21, 0.863], [4.443, 8.591, 8.203], [0.76, 0.553, 3.48], [5.931, 6.684, 5.719]], "Ti": [[6.218, 3.751, 6.055]]}}, "run_times": ["a learned potential's quench at 7 K/ps in LAMMPS, 4 melts to a run, 4 runs (398 to 400 atoms): 3,611 to 5,152 s each on 4 vCPUs (AMD EPYC).", "a learned potential's quench of 6 small cells in LAMMPS (80 atoms): 191 s on 4 vCPUs (AMD EPYC).", "r²SCAN relaxation, 6 runs (77 to 83 atoms): 30 to 74 s each on 16 vCPUs (AMD EPYC, Intel Xeon).", "r²SCAN single point, 6 runs (77 to 83 atoms): 8 to 14 s each on 16 vCPUs (AMD EPYC, Intel Xeon).", "HSE06 single point, 6 runs (77 to 83 atoms): 14 to 24 s each on 16 vCPUs (AMD EPYC, Intel Xeon)."]}